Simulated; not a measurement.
{"series": "N replaced by 3 Cl (1/2 for each (1×1) cell), on bare (100) faces of the class: metallic nitride", "what_changes": "the material, and with it the slab's cell and thickness", "about": "These values are gathered from the members' own records, and the series may have further members that aren't given here. A pair of members is compared in the methods that have both. The methods disagree on it if two put it in opposite orders, each by more than any stated margin, and it's otherwise too close to tell if one is within that margin. Signs are counted likewise. A percentage is null where the mean size is within the margin. Agreement between methods doesn't show that they're right.", "quantities": [{"quantity": "the mean energy of N(surface) + 3 HCl(g) → 3 Cl(surface) + NH₃(g), in eV", "methods_and_checks": [{"for": ["bare HfN(100), at 4.9 per nm²", "bare NbN(100), at 5.2 per nm²", "bare TiN(100), at 5.6 per nm²", "bare VN(100), at 6.0 per nm²", "bare ZrN(100), at 4.8 per nm²"], "about": "r²SCAN+rVV10, on the lowest structures that a search on learned potentials and DFT's relaxations found. A mean or a change counts from the starting surface. RPBE and rev-vdW-DF2 are single points on the r²SCAN+rVV10 structures and lattice, and of those only rev-vdW-DF2 has dispersion. The cell keeps the untreated lattice, so a modified layer can be strained. Energies have no zero-point, thermal or spin–orbit terms, and none is a barrier. These values haven't been checked against measurements."}, {"for": ["bare cubic TaN(100), at 5.2 per nm²"], "about": "r²SCAN+rVV10, on the lowest structures that a search on learned potentials and DFT's relaxations found. A mean or a change counts from the starting surface. RPBE and rev-vdW-DF2 are single points on the r²SCAN+rVV10 structures and lattice, and of those only rev-vdW-DF2 has dispersion. The cell keeps the untreated lattice, so a modified layer can be strained. Energies have no zero-point, thermal or spin–orbit terms, and none is a barrier. These values haven't been checked against measurements. "}], "members": [{"member": "bare HfN(100), at 4.9 per nm²", "note": "Back bonds broken in the cell, besides those of the atoms that were exchanged: 2. Added atoms that lie beneath a neighbour: 0. Atoms other than H, N, O, S and halogens that lie over 1.2 Å from the starting places that they best match: 2 Hf (up to 3.2 Å; 2 lifted by over 1.5 Å, and at most 2.4).", "r²SCAN+rVV10": -3.25, "RPBE": -1.64, "rev-vdW-DF2": -2.79}, {"member": "bare NbN(100), at 5.2 per nm²", "note": "Back bonds broken in the cell, besides those of the atoms that were exchanged: 4. Added atoms that lie beneath a neighbour: 0. Atoms other than H, N, O, S and halogens that lie over 1.2 Å from the starting places that they best match: 4 Nb (up to 3.5 Å; 4 lifted by over 1.5 Å, and at most 2.4). Its own record lists a doubt.", "r²SCAN+rVV10": -2.49, "RPBE": -1.12, "rev-vdW-DF2": -2.1}, {"member": "bare TiN(100), at 5.6 per nm²", "note": "Back bonds broken in the cell, besides those of the atoms that were exchanged: 4. Added atoms that lie beneath a neighbour: 5. Atoms other than H, N, O, S and halogens that lie over 1.2 Å from the starting places that they best match: 2 Ti (up to 6.2 Å; 2 lifted by over 1.5 Å, and at most 4.1).", "r²SCAN+rVV10": -2.27, "RPBE": -1.08, "rev-vdW-DF2": -1.85}, {"member": "bare VN(100), at 6.0 per nm²", "note": "Back bonds broken in the cell, besides those of the atoms that were exchanged: 7. Added atoms that lie beneath a neighbour: 5. Atoms other than H, N, O, S and halogens that lie over 1.2 Å from the starting places that they best match: 4 V (up to 6.3 Å; 4 lifted by over 1.5 Å, and at most 3.9). New bonds among the surface's own atoms: 2 V–N. Its own record lists a doubt.", "r²SCAN+rVV10": -2.36, "RPBE": -0.69, "rev-vdW-DF2": -1.4}, {"member": "bare ZrN(100), at 4.8 per nm²", "note": "Back bonds broken in the cell, besides those of the atoms that were exchanged: 2. Added atoms that lie beneath a neighbour: 0. Atoms other than H, N, O, S and halogens that lie over 1.2 Å from the starting places that they best match: 2 Zr (up to 3.2 Å; 2 lifted by over 1.5 Å, and at most 2.4).", "r²SCAN+rVV10": -3.54, "RPBE": -2.0, "rev-vdW-DF2": -3.11}, {"member": "bare cubic TaN(100), at 5.2 per nm²", "note": "Back bonds broken in the cell, besides those of the atoms that were exchanged: 12. Added atoms that lie beneath a neighbour: 8. Atoms other than H, N, O, S and halogens that lie over 1.2 Å from the starting places that they best match: 8 Ta (up to 4.7 Å; 8 lifted by over 1.5 Å, and at most 4.7). With so many moved, another matching of the atoms could give far fewer broken and new bonds. The added atoms have parted a group of 28 of its own atoms from the rest, so which atom came from where is unsure. Its own record lists a doubt.", "r²SCAN+rVV10": -3.34, "RPBE": -2.4, "rev-vdW-DF2": -2.86}], "agreement": {"margin": 0.03, "all methods": {"on_each_member's_sign": {"agree": 6, "disagree": 0}, "on_each_pair's_order": {"agree": 13, "disagree": 2}}, "RPBE against r²SCAN+rVV10": {"on_each_member's_sign": {"agree": 6, "disagree": 0}, "on_each_pair's_order": {"agree": 13, "disagree": 2}, "mean_difference": 1.39, "mean_absolute_difference_as_percent_of_the_mean_size": 48.2, "mean_absolute_difference_in_changes_between_members_as_percent_of_their_mean_size": 50.5}, "rev-vdW-DF2 against r²SCAN+rVV10": {"on_each_member's_sign": {"agree": 6, "disagree": 0}, "on_each_pair's_order": {"agree": 14, "disagree": 1}, "mean_difference": 0.523, "mean_absolute_difference_as_percent_of_the_mean_size": 18.2, "mean_absolute_difference_in_changes_between_members_as_percent_of_their_mean_size": 30.4}}}, {"quantity": "the change of the work function, in eV", "methods_and_checks": [{"for": ["bare HfN(100), at 4.9 per nm²", "bare NbN(100), at 5.2 per nm²", "bare TiN(100), at 5.6 per nm²", "bare VN(100), at 6.0 per nm²", "bare ZrN(100), at 4.8 per nm²"], "about": "r²SCAN+rVV10, on the lowest structures that a search on learned potentials and DFT's relaxations found. A mean or a change counts from the starting surface. RPBE and rev-vdW-DF2 are single points on the r²SCAN+rVV10 structures and lattice, and of those only rev-vdW-DF2 has dispersion. The cell keeps the untreated lattice, so a modified layer can be strained. Energies have no zero-point, thermal or spin–orbit terms, and none is a barrier. These values haven't been checked against measurements. A rebuilt layer's shift of levels depends on the structure that its search ended in, which all the methods share. In 76 such layers a second search moved it by a mean 22% (0.24 eV) in r²SCAN+rVV10, and by up to 2 eV, with a change of sign. It moved 78 plain overlayers' shifts by a mean 4%, and seven of those by 0.05 to 0.5 eV."}, {"for": ["bare cubic TaN(100), at 5.2 per nm²"], "about": "r²SCAN+rVV10, on the lowest structures that a search on learned potentials and DFT's relaxations found. A mean or a change counts from the starting surface. RPBE and rev-vdW-DF2 are single points on the r²SCAN+rVV10 structures and lattice, and of those only rev-vdW-DF2 has dispersion. The cell keeps the untreated lattice, so a modified layer can be strained. Energies have no zero-point, thermal or spin–orbit terms, and none is a barrier. These values haven't been checked against measurements. A rebuilt layer's shift of levels depends on the structure that its search ended in, which all the methods share. In 76 such layers a second search moved it by a mean 22% (0.24 eV) in r²SCAN+rVV10, and by up to 2 eV, with a change of sign. It moved 78 plain overlayers' shifts by a mean 4%, and seven of those by 0.05 to 0.5 eV."}], "members": [{"member": "bare HfN(100), at 4.9 per nm²", "r²SCAN+rVV10": 2.03, "RPBE": 2.12, "rev-vdW-DF2": 1.84}, {"member": "bare NbN(100), at 5.2 per nm²", "note": "Its own record lists a doubt.", "r²SCAN+rVV10": 2.33, "RPBE": 2.27, "rev-vdW-DF2": 1.99}, {"member": "bare TiN(100), at 5.6 per nm²", "r²SCAN+rVV10": 2.96, "RPBE": 2.72, "rev-vdW-DF2": 2.36}, {"member": "bare VN(100), at 6.0 per nm²", "note": "Its own record lists a doubt.", "r²SCAN+rVV10": 2.13, "RPBE": 1.93, "rev-vdW-DF2": 1.6}, {"member": "bare ZrN(100), at 4.8 per nm²", "r²SCAN+rVV10": 2.51, "RPBE": 2.54, "rev-vdW-DF2": 2.24}, {"member": "bare cubic TaN(100), at 5.2 per nm²", "note": "Its own record lists a doubt.", "r²SCAN+rVV10": 1.09, "RPBE": 1.12, "rev-vdW-DF2": 0.92}], "agreement": {"margin": 0.03, "all methods": {"on_each_member's_sign": {"agree": 6, "disagree": 0}, "on_each_pair's_order": {"agree": 14, "disagree": 1}}, "RPBE against r²SCAN+rVV10": {"on_each_member's_sign": {"agree": 6, "disagree": 0}, "on_each_pair's_order": {"agree": 14, "disagree": 1}, "mean_difference": -0.0583, "mean_absolute_difference_as_percent_of_the_mean_size": 5.0, "mean_absolute_difference_in_changes_between_members_as_percent_of_their_mean_size": 22.1}, "rev-vdW-DF2 against r²SCAN+rVV10": {"on_each_member's_sign": {"agree": 6, "disagree": 0}, "on_each_pair's_order": {"agree": 14, "disagree": 1}, "mean_difference": -0.35, "mean_absolute_difference_as_percent_of_the_mean_size": 16.1, "mean_absolute_difference_in_changes_between_members_as_percent_of_their_mean_size": 29.5}}}]}